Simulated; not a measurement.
{"series": "Wet etching by OH⁻, with 3 further water molecules: Ge–SiH₃, with F or SiH₃ on the centre", "what_changes": "the number of SiH₃ groups on the centre", "about": "These values are gathered from the members' own records, and the series may have further members that aren't given here. A pair of members is compared in the methods that have both. The methods disagree on it if two put it in opposite orders, each by more than any stated margin, and it's otherwise too close to tell if one is within that margin. Signs are counted likewise. A percentage is null where the mean size is within the margin. Agreement between methods doesn't show that they're right.", "quantities": [{"quantity": "the free-energy barrier at 25 °C, in kJ/mol, as the largest rise from the separate reactants, their complex or an intermediate", "methods_and_checks": ["Each cluster is a free molecule, whose name gives the bond that breaks after a dash, or as atoms 1 and 2 of its SMILES, and one step's rate isn't a film's etch rate. The functionals' values are def2-TZVPD single points by PySCF 2.15.1, in SMD water unless another continuum is named, on B3LYP-D4's structures, which a learned potential proposed, and with B3LYP-D4's vibrations. Any CCSD(T) is Psi4 1.11's DLPNO, with MP2's correction to the basis limit and ωB97M-V's solvation. The separate reactants are the cluster alone, and the etchant with its waters, each at 1 mol/L but for water, which is pure. Every method's barrier is along the path whose top is the lowest found by ωB97M-V, though it may start from a minimum beside that path, and every method's highest free energy is on that same path, which needn't be the lowest by the other methods. These calculations missed their check against measurements. ωB97M-V's barriers are 13 kJ/mol (17%) off on average for molecules in water, and order 49 of 53 clearly different pairs rightly, but its differences are about as far off as the measured ones are large. Against films' etch rates it's 27 kJ/mol (30%) off for Si, Ge and their compounds, and 44 (54%) too low for metals' oxides. It orders only 24 of 35 clear pairs of films rightly, and wrongly makes nitride faster than silica in dilute HF, and Ge slower than Si in H₂O₂.", "Water's own path also runs in such a bath, so a barrier above water's doesn't mean that this etchant slows the step."], "members": [{"member": "GeF₃–SiH₃", "note": "Associative.", "ωB97M-V": 154.2, "PBE0-D3(BJ)": 147.6, "r²SCAN-D4": 140.8, "LC-ωPBE-D3(BJ)": 160.5, "CCSD(T)": 167.8, "ωB97M-V in C-PCM": 148.5}, {"member": "Ge(SiH₃)F₂–SiH₃", "note": "Associative.", "ωB97M-V": 119.6, "PBE0-D3(BJ)": 108.6, "r²SCAN-D4": 109.5, "LC-ωPBE-D3(BJ)": 125.4, "ωB97M-V in C-PCM": 117.9}, {"member": "Ge(SiH₃)₂F–SiH₃", "note": "Associative.", "ωB97M-V": 105.7, "PBE0-D3(BJ)": 105.8, "r²SCAN-D4": 108.3, "LC-ωPBE-D3(BJ)": 122.3, "ωB97M-V in C-PCM": 99.6}, {"member": "Ge(SiH₃)₃–SiH₃", "note": "Direct.", "ωB97M-V": 133.6, "PBE0-D3(BJ)": 130.7, "r²SCAN-D4": 123.7, "LC-ωPBE-D3(BJ)": 145.6, "ωB97M-V in C-PCM": 130.2}], "agreement": {"margin": 4.0, "all methods": {"on_each_member's_sign": {"agree": 4, "disagree": 0}, "on_each_pair's_order": {"agree": 5, "disagree": 0, "too_close_to_tell": 1}}, "PBE0-D3(BJ) against ωB97M-V": {"on_each_member's_sign": {"agree": 4, "disagree": 0}, "on_each_pair's_order": {"agree": 5, "disagree": 0, "too_close_to_tell": 1}, "mean_difference": -5.1, "mean_absolute_difference_as_percent_of_the_mean_size": 4.0, "mean_absolute_difference_in_changes_between_members_as_percent_of_their_mean_size": 23.2}, "r²SCAN-D4 against ωB97M-V": {"on_each_member's_sign": {"agree": 4, "disagree": 0}, "on_each_pair's_order": {"agree": 5, "disagree": 0, "too_close_to_tell": 1}, "mean_difference": -7.7, "mean_absolute_difference_as_percent_of_the_mean_size": 7.0, "mean_absolute_difference_in_changes_between_members_as_percent_of_their_mean_size": 30.2}, "LC-ωPBE-D3(BJ) against ωB97M-V": {"on_each_member's_sign": {"agree": 4, "disagree": 0}, "on_each_pair's_order": {"agree": 5, "disagree": 0, "too_close_to_tell": 1}, "mean_difference": 10.2, "mean_absolute_difference_as_percent_of_the_mean_size": 7.9, "mean_absolute_difference_in_changes_between_members_as_percent_of_their_mean_size": 23.9}, "ωB97M-V in C-PCM against ωB97M-V": {"on_each_member's_sign": {"agree": 4, "disagree": 0}, "on_each_pair's_order": {"agree": 6, "disagree": 0}, "mean_difference": -4.22, "mean_absolute_difference_as_percent_of_the_mean_size": 3.3, "mean_absolute_difference_in_changes_between_members_as_percent_of_their_mean_size": 9.7}}}, {"quantity": "the path's highest free energy above the separate reactants at 25 °C, in kJ/mol", "methods_and_checks": ["Each cluster is a free molecule, whose name gives the bond that breaks after a dash, or as atoms 1 and 2 of its SMILES, and one step's rate isn't a film's etch rate. The functionals' values are def2-TZVPD single points by PySCF 2.15.1, in SMD water unless another continuum is named, on B3LYP-D4's structures, which a learned potential proposed, and with B3LYP-D4's vibrations. Any CCSD(T) is Psi4 1.11's DLPNO, with MP2's correction to the basis limit and ωB97M-V's solvation. The separate reactants are the cluster alone, and the etchant with its waters, each at 1 mol/L but for water, which is pure. Every method's barrier is along the path whose top is the lowest found by ωB97M-V, though it may start from a minimum beside that path, and every method's highest free energy is on that same path, which needn't be the lowest by the other methods. These calculations missed their check against measurements. ωB97M-V's barriers are 13 kJ/mol (17%) off on average for molecules in water, and order 49 of 53 clearly different pairs rightly, but its differences are about as far off as the measured ones are large. Against films' etch rates it's 27 kJ/mol (30%) off for Si, Ge and their compounds, and 44 (54%) too low for metals' oxides. It orders only 24 of 35 clear pairs of films rightly, and wrongly makes nitride faster than silica in dilute HF, and Ge slower than Si in H₂O₂.", "Water's own path also runs in such a bath, so a barrier above water's doesn't mean that this etchant slows the step."], "members": [{"member": "GeF₃–SiH₃", "ωB97M-V": 83.5, "PBE0-D3(BJ)": 84.8, "r²SCAN-D4": 68.9, "LC-ωPBE-D3(BJ)": 95.9, "CCSD(T)": 106.1, "ωB97M-V in C-PCM": 70.8}, {"member": "Ge(SiH₃)F₂–SiH₃", "ωB97M-V": 74.4, "PBE0-D3(BJ)": 73.4, "r²SCAN-D4": 65.1, "LC-ωPBE-D3(BJ)": 86.6, "ωB97M-V in C-PCM": 71.8}, {"member": "Ge(SiH₃)₂F–SiH₃", "ωB97M-V": 88.0, "PBE0-D3(BJ)": 98.2, "r²SCAN-D4": 96.3, "LC-ωPBE-D3(BJ)": 107.4, "ωB97M-V in C-PCM": 83.6}, {"member": "Ge(SiH₃)₃–SiH₃", "ωB97M-V": 133.6, "PBE0-D3(BJ)": 130.7, "r²SCAN-D4": 123.7, "LC-ωPBE-D3(BJ)": 145.6, "ωB97M-V in C-PCM": 130.2}], "agreement": {"margin": 4.0, "all methods": {"on_each_member's_sign": {"agree": 4, "disagree": 0}, "on_each_pair's_order": {"agree": 5, "disagree": 0, "too_close_to_tell": 1}}, "PBE0-D3(BJ) against ωB97M-V": {"on_each_member's_sign": {"agree": 4, "disagree": 0}, "on_each_pair's_order": {"agree": 6, "disagree": 0}, "mean_difference": 1.9, "mean_absolute_difference_as_percent_of_the_mean_size": 4.1, "mean_absolute_difference_in_changes_between_members_as_percent_of_their_mean_size": 22.8}, "r²SCAN-D4 against ωB97M-V": {"on_each_member's_sign": {"agree": 4, "disagree": 0}, "on_each_pair's_order": {"agree": 5, "disagree": 0, "too_close_to_tell": 1}, "mean_difference": -6.38, "mean_absolute_difference_as_percent_of_the_mean_size": 11.1, "mean_absolute_difference_in_changes_between_members_as_percent_of_their_mean_size": 38.1}, "LC-ωPBE-D3(BJ) against ωB97M-V": {"on_each_member's_sign": {"agree": 4, "disagree": 0}, "on_each_pair's_order": {"agree": 6, "disagree": 0}, "mean_difference": 14.0, "mean_absolute_difference_as_percent_of_the_mean_size": 14.8, "mean_absolute_difference_in_changes_between_members_as_percent_of_their_mean_size": 12.3}, "ωB97M-V in C-PCM against ωB97M-V": {"on_each_member's_sign": {"agree": 4, "disagree": 0}, "on_each_pair's_order": {"agree": 5, "disagree": 0, "too_close_to_tell": 1}, "mean_difference": -5.78, "mean_absolute_difference_as_percent_of_the_mean_size": 6.1, "mean_absolute_difference_in_changes_between_members_as_percent_of_their_mean_size": 17.2}}}]}